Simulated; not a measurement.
{"reaction": "Ti(N(CH3)2)4 + H2O2 → Ti(N(CH3)2)3(OOH) + HN(CH3)2", "what": "Protolysis in the gas: the OOH of H2O2 takes the place of N(CH3)2 on Ti, and that leaves with its H.", "about": "One reaction of two uncharged molecules in the gas. The first is a precursor for atomic layer or chemical vapour deposition, a fragment of one or the product of its earlier exchanges, and the other a co-reactant, etchant, by-product or radical that it may meet. Such reactions run where doses overlap, and are only analogues of those on a surface. The reaction was listed by rule, so the same pair may react faster in another way, and its molecules may never have been made. Each is taken as a monomer, though some, such as BH3 and many of Al's, dimerise. Formulas show which atoms are joined, and no multiple bonds.", "method": {"program": "PySCF 2.15.1, in Gaussian basis sets with density fitting. Elements beyond Kr have scalar-relativistic core potentials, and lighter ones no relativity.", "search": "The learned potential OrbMol-v2 searched each molecule's shapes, conformers and spins. It sought the path from random guesses with the bonds half made, and by drawing the free molecules together, and followed each saddle down on both sides. Isomers of one complex are taken to interconvert freely.", "structures": "The lowest few forms of each molecule and the lowest path's saddles were relaxed in ωB97X-D3(BJ), in def2-TZVP with def2-SVP on C and H. So were that path's intermediates, and the reactants' complex and the deepest one where the potential binds them by over 34 kJ/mol, in one whole spin. That functional also gave the harmonic vibrations (by finite differences), the dipoles, the Mayer bond orders and the Hirshfeld charges, whose free atoms are spherical, spin-restricted Hartree–Fock ones.", "energies": "Single points on those structures in def2-TZVPD, with no counterpoise correction. ωB97M-V is the main method, and each molecule has the spin that is lowest in it. Open shells are unrestricted, and so is a singlet saddle, pair's complex or molecule with a partly filled d shell, where ωB97X-D3(BJ) finds that lower. Those states were tested for stability only in that functional, from which the others start. The d⁰ molecules of Cr, Ru and Os were tested too, unless a doubt says otherwise, but are taken as open shells only where all four functionals prefer that by 8 kJ/mol or more, since exact exchange favours it. Other singlet molecules are restricted and untested. r²SCAN has no exact exchange, and usually puts barriers too low. Spin–orbit coupling is left out, but for the levels of free O, OH and halogen atoms, which are from separate first-order PBE0 runs in our DFT code.", "thermal_terms": "Ideal gases at 1 bar, of rigid rotors with unscaled harmonic vibrations, each in one conformer. The entropy of modes under about 100 cm⁻¹ is damped by Grimme's formula. All the methods share these terms.", "rates": "Transition-state theory from the free reactants over each saddle, with Eckart's tunnelling. That is in series with their meeting, as hard spheres 5 Å across, and with the products' parting, by detailed balance with such a meeting (or for a single product, with its falling apart at kT/h). They're forward rates, in the limit of high pressure, with any complex in a steady state. An error of 10 kJ/mol changes one eightfold at 300 °C. The shared entropies' error can be tenfold too, and isn't in the spread."}, "known_errors": ["Against measurements on small molecules, ωB97M-V missed three of our five marks. Its reaction enthalpies are off by 7 kJ/mol on average (8%) in 27 cases with no transition metal, which passed, and by 20 (24%) in 14 with one, which missed. Its 16 rates of abstraction are off threefold on average, which passed. Its 12 other rates are off twentyfold, and their changes between like cases by 106%, which missed. The worst are its only two of transition metals: Ti(NMe2)4 with NH3 is ten million times too slow, for no known reason, and Fe(CO)4 with H2, which changes spin, 20,000 times too fast. Its 20 activation energies are off by 7 kJ/mol (42%), which missed. In that order CCSD(T), which lacks that Ti case, is off by 6%, 16%, elevenfold, eightfold and 21%. Four more cases have no calculated rate. Nearly all the rates are of silanes and germanes, and none is of Mo, W, Ru, Rh or Ir, nor of an exchange between centres, a silylation, an addition to an oxo or a transfer of O.", "In 47 random cases with a rate, most of them small, a separate search from other random starts gave one over ten times higher in 1 (2%), by 300,000 times, and over ten times lower in 2.", "DFT refines only the potential's lowest saddle for a stage, unless that fails. "], "molecules": {"Ti(N(CH3)2)4": {"spin": "singlet", "reacting_bonds": ["Ti–N 1.90 Å, order 0.96"], "dipole_D": 0.0, "symmetry_number": 2}, "H2O2": {"spin": "singlet", "reacting_bonds": ["H–O 0.97 Å, order 0.98"], "dipole_D": 1.85, "symmetry_number": 2}, "Ti(N(CH3)2)3(OOH)": {"spin": "singlet", "reacting_bonds": ["Ti–O 1.90 Å, order 0.81; summed over that group's 2 donor atoms, 1.13"], "dipole_D": 2.09, "symmetry_number": 1}, "HN(CH3)2": {"spin": "singlet", "reacting_bonds": ["H–N 1.01 Å, order 0.98"], "dipole_D": 1.07, "symmetry_number": 1}}, "reaction_enthalpy_at_298_K_kJ_mol": {"ωB97M-V": -70.8, "PW6B95-D3(BJ)": -70.4, "PBE0-D3(BJ)": -65.6, "r²SCAN-D4": -78.4, "range": "12.8 kJ/mol, 18% of their mean size", "signs": "agree"}, "of_which_zero_point_kJ_mol": 6.6, "reaction_entropy_at_298_K_J_mol_K": 4.2, "ωB97M-V_reaction_free_energy_at_1_bar_kJ_mol": {"100 °C": -72.9, "200 °C": -74.0, "300 °C": -75.1, "400 °C": -76.3}, "paths": [{"whole_spin": "singlet", "tries": 224, "path": "The lowest found. A lower one may exist.", "stages": [{"saddle_between": "the reactants' complex and the products' complex, by descents on the potential, whose saddle is like this one", "imaginary_mode_cm-1": "669i", "enthalpy_over_the_free_reactants_at_298_K_kJ_mol": {"ωB97M-V": -24.8, "PW6B95-D3(BJ)": -21.4, "PBE0-D3(BJ)": -25.5, "r²SCAN-D4": -37.1, "range": "15.7 kJ/mol, 58% of their mean size", "signs": "agree"}, "of_which_zero_point_kJ_mol": 1.9, "entropy_at_298_K_J_mol_K": -193.0, "parting": ["Ti–N 2.08 Å, order 0.67", "H–O 1.25 Å, order 0.52"], "forming": ["Ti–O 2.29 Å, order 0.41; summed over that group's 2 donor atoms, 0.51", "H–N 1.25 Å, order 0.48"], "charge_on_the_first_reactants_atoms_e": 0.13, "structure_Å": "Ti 0.00 0.00 0.00; C 2.54 -1.35 0.19; H 2.74 -2.39 0.48; H 2.31 -1.35 -0.89; H 3.47 -0.77 0.35; N 1.43 -0.79 0.94; C 1.61 -0.81 2.37; H 0.74 -0.37 2.88; H 1.74 -1.84 2.75; H 2.51 -0.23 2.68; C -1.07 0.79 -2.67; H -0.99 0.78 -3.77; H -1.32 1.82 -2.36; H -1.90 0.13 -2.39; N 0.17 0.32 -2.05; C 1.31 1.14 -2.44; H 1.50 1.06 -3.53; H 2.22 0.80 -1.91; H 1.15 2.20 -2.19; C 1.64 2.37 0.87; H 2.39 1.57 0.99; H 1.58 2.92 1.83; H 2.03 3.08 0.11; N 0.36 1.81 0.49; C -0.63 2.85 0.31; H -0.76 3.45 1.24; H -1.61 2.41 0.06; H -0.35 3.56 -0.49; C -2.85 -0.80 0.24; H -2.60 -1.25 -0.73; H -3.23 -1.61 0.89; H -3.68 -0.08 0.09; N -1.69 -0.15 0.83; C -2.00 0.41 2.14; H -2.84 1.12 2.08; H -1.13 0.95 2.53; H -2.27 -0.38 2.86; O -0.36 -2.04 -0.98; H 0.14 -2.69 -0.47; O 0.25 -2.12 -2.29; H 0.31 -0.88 -2.36"}], "lowest_complexes_found": [{"what": "the products' complex", "enthalpy_over_the_free_reactants_at_298_K_kJ_mol": {"ωB97M-V": -130.0, "PW6B95-D3(BJ)": -128.0, "PBE0-D3(BJ)": -129.3, "r²SCAN-D4": -143.3, "range": "15.3 kJ/mol, 12% of their mean size", "signs": "agree"}, "entropy_at_298_K_J_mol_K": -172.8, "parting": ["Ti–N 3.52 Å, order 0.04", "H–O 3.03 Å, order 0.00"], "forming": ["Ti–O 1.89 Å, order 0.87; summed over that group's 2 donor atoms, 1.34", "H–N 1.02 Å, order 0.94"], "other_bonds_between_the_two": ["N–H 1.63 Å, order 0.15"], "charge_on_the_first_reactants_atoms_e": 0.13}, {"what": "the reactants' complex", "enthalpy_over_the_free_reactants_at_298_K_kJ_mol": {"ωB97M-V": -34.4, "PW6B95-D3(BJ)": -30.0, "PBE0-D3(BJ)": -34.5, "r²SCAN-D4": -38.0, "range": "8.0 kJ/mol, 23% of their mean size", "signs": "agree"}, "entropy_at_298_K_J_mol_K": -164.0, "parting": ["Ti–N 1.94 Å, order 0.79", "H–O 0.99 Å, order 0.92"], "forming": ["Ti–O 3.46 Å, order 0.08; summed over that group's 2 donor atoms, 0.12", "H–N 1.91 Å, order 0.06"], "charge_on_the_first_reactants_atoms_e": 0.12}]}], "rates": {"°C": [100, 200, 300, 400], "log10_rate_constant_cm3_per_molecule_and_s": {"ωB97M-V": [-12.9, -13.4, -13.6, -13.8], "PW6B95-D3(BJ)": [-13.4, -13.8, -13.9, -14.0], "PBE0-D3(BJ)": [-12.8, -13.3, -13.6, -13.7], "r²SCAN-D4": [-11.2, -12.0, -12.5, -12.8], "range": [2.2, 1.8, 1.4, 1.2]}, "ωB97M-V_log10_chance_per_collision": [-3.5, -4.0, -4.3, -4.5], "ωB97M-V_limited_at_300_°C_by": "a saddle", "ωB97M-V_tunnelling_factor_at_the_highest_saddle": [1.0, 1.0, 1.0, 1.0]}, "doubts": ["Some of these results are doubtful; see the notes after them."], "notes_on_the_results": {"doubts": ["On the potential the singlet saddle's descent towards the products stops in a strained form, about 50 kJ/mol over them. The way between the two wasn't sought, so the barrier may be higher.", "Its highest saddle lies below the free reactants in electronic energy, where transition-state theory overstates the rate. No barrier was sought on the way into the complex before it."]}, "run_times": ["search over shapes, conformers and spins, with the learned potential OrbMol-v2, 2 runs (31 to 37 atoms): 112 to 130 s each on 16 vCPUs (AMD EPYC, Intel Xeon).", "ωB97X-D3(BJ) relaxations and vibrations, and single points in four functionals, in PySCF, 2 runs (31 to 37 atoms): 5,339 to 5,897 s each on 16 vCPUs (Intel Xeon).", "search over shapes, conformers and spins, with the learned potential OrbMol-v2, 2 runs (4 to 10 atoms): 14 to 25 s each on 4 vCPUs (AMD EPYC).", "ωB97X-D3(BJ) relaxations and vibrations, and single points in four functionals, in PySCF, 2 runs (4 to 10 atoms): 23 to 95 s each on 4 vCPUs (AMD EPYC).", "search for a reaction's path, with the learned potential OrbMol-v2, 2 runs (41 atoms): 3,181 to 3,381 s each on 16 vCPUs (AMD EPYC, Intel Xeon).", "ωB97X-D3(BJ) saddle search and vibrations, and single points in four functionals, in PySCF (41 atoms): 5,368 s on 32 vCPUs (AMD EPYC).", "ωB97X-D3(BJ) relaxation of a complex, its vibrations, and single points in four functionals, in PySCF, 2 runs (41 atoms): 8,776 to 17,528 s each on 32 vCPUs (AMD EPYC)."]}